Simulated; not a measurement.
{"property": "nucleation of a metal on a surface: a small cluster", "metal": "Ti", "atoms": 3, "substrate": "bare RuO₂(110)", "series": ["Ti clusters on bare RuO₂(110), by the number of atoms", "Clusters of 3 atoms on bare RuO₂(110), by the metal", "Clusters of 3 Ti atoms, by the substrate"], "slab": "The slab was cut from the bulk crystal, with 3 trilayers. The lowest is held at the bulk's places. Its cell has 108 atoms. This slab's lowest state is magnetic in r²SCAN+rVV10, and more weakly so in RPBE, which wasn't checked against a measurement.", "method": "Plane-wave PAW DFT, with a dipole correction, a 3×3 k-mesh and 0.15 eV of Gaussian smearing, from which the energies are extrapolated to none. PBEsol (cutoff 510 eV) chose the structures. r²SCAN+rVV10 (570 eV) and RPBE (510 eV) relaxed those again wherever they give a value, with no wider search. All are on r²SCAN+rVV10's lattice. In the DFT code each final energy had a search for lower electronic states with collinear spins, which doesn't try every magnetic order. There is no spin–orbit, zero-point or thermal term, and no vibrations were calculated. The free atom is in each method's lowest state, which needn't be the real atom's.", "search": "The learned potentials PET-MAD-S v1.6.0 and PET-OMat-S v1.0.0 (with D3) and a third one relaxed 594 random, grown and altered starts, some of them as deep as the lone adatom, and any that split or came within 4.3 Å of its periodic image was dropped. PBEsol at 450 eV on a 2×2 k-mesh shifted off Γ began to relax 15 of their low structures, and went on with 1, of which 1 had the full settings. A potential also chose some of the relaxations' steps, but every structure here ends on DFT's own forces (at most 0.06 eV/Å, or 0.08 in the other relaxed methods). The lone adatom was relaxed from a structure that another search had found.", "definitions": "On the learned potentials most of this metal's clusters break bonds of this surface, so flat and heaped ones aren't compared. The energies are of the lowest structure that was met by relaxing clusters onto the surface, and include any reaction, so the binding against free atoms is only a lower bound. A positive binding is a gain.", "known_errors": "This method missed our own marks against measurements. In r²SCAN+rVV10, dimers' binding on metals had a median error of 47% (0.09 eV; always guessing the measured median gives 34%), too strong in 6 of 14, with the right sign in 10 of 11 changes over 0.1 eV. Lone atoms' binding, nearly all on metals, had a median error of 26% (0.53 eV; always guessing the measured median gives 15%), too strong in 21 of 26, with the right sign in 48 of 62 changes over 0.1 eV. Whether the flat cluster of six is the lower gave the observed wetting in 50 of 59 pairs, and wrongly said 'wets' in 9 and 'does not wet' in 0, while guessing that metals alone are wetted gets 50. No nitride, silica or passivated face was among these. A search of twice the effort from another seed, on 5 random pairs of this sort, ended over 0.1 eV lower for 3 of 10 structures and as much higher for 1 (by at most 0.6 eV, or 4% of that one's binding against free atoms).", "doubts": ["Some of these results are doubtful; see the notes after them."], "energies_eV": {"binding per atom, against lone adatoms": {"PBEsol": 1.15, "r²SCAN+rVV10": 1.14, "RPBE": 0.85}, "energy per atom over the bulk metal": {"PBEsol": -3.78, "r²SCAN+rVV10": -4.1, "RPBE": -3.92}, "binding per atom, against free atoms": {"PBEsol": 9.6, "r²SCAN+rVV10": 8.97, "RPBE": 8.73}}, "agreement_on_the_sign": {"binding per atom, against lone adatoms": "all 3 methods agree"}, "structures_in_PBEsol": {"surface_cell_ang": [[11.25, 0.0], [-4.16, 10.45]], "lowest": {"shape": "planar", "distances_between_neighbours_ang": [3.08, 3.15, 3.17], "each_atom's_nearest_in_the_slab_ang": ["O 1.85, O 1.86, O 1.94", "O 1.85, O 1.89, O 2.00", "O 1.89, O 1.92, O 1.99, O 1.99, O 2.02"], "heights_over_the_clean_slab's_highest_atom_but_H_ang": [0.17, 0.65, 0.61], "slab_bonds_parted": {"O–Ru": 7}, "largest_move_of_a_slab_atom_but_H_ang": 3.46, "bader_charge_e": 5.71, "atoms'_Hirshfeld_moments_muB": [0.0, 0.0, 0.0], "moment_of_the_cell_muB": 3.7, "work_function_eV": 4.39, "binding_within_the_cluster_lifted_off_and_frozen_eV": 4.06, "binding_of_that_frozen_cluster_to_the_slab_eV": 24.75, "distance_to_its_periodic_image_ang": 8.1, "atoms_from_its_middle_ang": ["Ti 1.63 -0.79 -0.30", "Ti -0.14 1.77 0.17", "Ti -1.50 -0.99 0.13"], "nearest_slab_atoms_ang": ["O 1.43 -2.36 -1.25", "O -1.80 0.99 0.34", "O 0.25 -0.42 0.89", "O -1.00 -0.61 -1.65", "O -0.27 3.62 -0.21", "O -3.33 -1.27 -0.37", "O 3.57 -0.67 -0.42", "O -0.97 -2.88 -0.19", "O 1.74 1.39 -0.39", "Ru 0.85 0.49 -2.15", "Ru -2.26 -2.38 -1.69", "Ru 1.00 2.93 -1.66", "Ru -1.79 1.28 -1.71", "Ru 3.44 -2.22 -1.64", "Ru 3.77 0.90 -1.59", "O -2.52 3.11 -1.66"]}}, "lone_adatom": {"binding_against_the_free_atom_eV": {"PBEsol": 8.45, "r²SCAN+rVV10": 7.83, "RPBE": 7.89}, "in_PBEsol": {"each_atom's_nearest_in_the_slab_ang": ["O 1.76, O 1.84, O 1.97"], "heights_over_the_clean_slab's_highest_atom_but_H_ang": [0.7], "slab_bonds_parted": {"O–Ru": 2}, "largest_move_of_a_slab_atom_but_H_ang": 2.25, "bader_charge_e": 1.79, "atoms'_Hirshfeld_moments_muB": [0.0], "moment_of_the_cell_muB": 5.1, "work_function_eV": 4.85}}, "free_atom's_unpaired_electrons": {"PBEsol": 4.0, "r²SCAN+rVV10": 4.0, "RPBE": 3.7}, "bulk_metal_cohesive_energy_eV": {"PBEsol": 5.82, "r²SCAN+rVV10": 4.88, "RPBE": 4.81}, "clean_slab_in_PBEsol": {"work_function_eV": 5.39}, "other_runs": "Those of the lone adatom, the clean slab and the other references are in this pair's record of two atoms, and each smaller cluster's in its own.", "notes_on_the_results": {"doubts": ["On the learned potentials, bonds of the slab parted under 87% of the clusters of four that were let down on it. Such structures are many, so a lower one may well have been missed, for the lone adatom too.", "The clean slab is magnetic in PBEsol, r²SCAN+rVV10 and RPBE, which may be an artefact, and the energies there include whatever of that magnetism the metal quenches."]}, "run_times": ["relaxations with a learned potential, and not DFT, 2 runs (111 atoms): 17 to 27 s each on one shared H100.", "search for a cluster's structures on the learned potential PET-MAD-S v1.6.0 (111 atoms): 1,933 s on 8 vCPUs (AMD EPYC).", "search for a cluster's structures on the learned potential PET-OMat-S v1.0.0 (111 atoms): 1,384 s on 8 vCPUs (AMD EPYC).", "PBEsol points of a first look at a cluster, in the DFT code, 2 runs (111 atoms): 274 to 448 s each on 16 vCPUs (Intel Xeon, Intel Xeon 6975P-C).", "PBEsol points of a first look at a cluster (first steps chosen on PET-MAD-S v1.6.0, corrected to them), in the DFT code, 3 runs (111 atoms): 267 to 618 s each on 16 vCPUs (Intel Xeon, Intel Xeon 6975P-C).", "PBEsol points of a first look at a cluster (first steps chosen on PET-OMat-S v1.0.0, corrected to them), in the DFT code, 2 runs (111 atoms): 296 to 298 s each on 16 vCPUs (AMD EPYC, Intel Xeon).", "PBEsol points that relax a cluster (first steps chosen on PET-OMat-S v1.0.0, corrected to them), in the DFT code (111 atoms): 369 s on 16 vCPUs (Intel Xeon).", "PBEsol points that relax a cluster, with the search for lower states (first steps chosen on PET-OMat-S v1.0.0, corrected to them), in the DFT code (111 atoms): 787 s on 32 vCPUs (AMD EPYC 9755).", "search for a cluster's structures at the lone adatom's depth, on the learned potential PET-MAD-S v1.6.0, 2 runs (111 atoms): 194 to 242 s each on 16 vCPUs (AMD EPYC, Intel Xeon).", "search for a cluster's structures at the lone adatom's depth, on the learned potential PET-OMat-S v1.0.0, 2 runs (111 atoms): 130 to 179 s each on 16 vCPUs (AMD EPYC, Intel Xeon).", "PBEsol points of a first look at a cluster (first steps chosen on PET-MAD-S v1.6.0, corrected to them), in the DFT code, 4 runs (111 atoms): 27 to 56 s each on one H100.", "PBEsol points of a first look at a cluster (first steps chosen on PET-OMat-S v1.0.0, corrected to them), in the DFT code, 4 runs (111 atoms): 24 to 47 s each on one H100.", "r²SCAN+rVV10 points that relax a cluster, with the search for lower states (first steps chosen on PET-OMat-S v1.0.0, corrected to them), in the DFT code (111 atoms): 1,662 s on 32 vCPUs (AMD EPYC 9755).", "RPBE points that relax a cluster, with the search for lower states (first steps chosen on PET-OMat-S v1.0.0, corrected to them), in the DFT code (111 atoms): 1,462 s on 32 vCPUs (AMD EPYC 9755).", "PBEsol single points of a cluster lifted off its slab, with the search for lower states, in the DFT code (3 atoms): 52 s on 8 vCPUs (AMD EPYC 9755)."]}